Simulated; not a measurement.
{"material": "Pmn2₁ Cu₂ZnSiS₄(110) on P4₂/mnm NiF₂(100)", "family": "junctions of semiconductors and insulators", "design": {"substrate": "NiF2", "film": "Cu2ZnSiS4", "fit": 1}, "method": "One abrupt interface between two stoichiometric slabs in vacuum, at 0 K, with the film strained to the substrate. Indices are on the axes of each space group's standard setting. Each crystal was relaxed beforehand in r²SCAN+rVV10 in VASP. The learned potential PET-MAD ranked its faces and endings, and with D3 chose the arrangement, and but for magnetic metals and some other magnets set the film's thinning and inner displacements and each slab's far face, which DFT holds as they are. r²SCAN+rVV10 in our DFT code (PAW, 480 eV, dipole correction) relaxed up to 6 Å on each side of the interface, and the same atoms of each slab alone, for up to three pairs of endings. The values are those of the pair with the highest work of separation less the cost of its two cuts, which is the potential's less what the bare slabs gain in DFT. Band edges are those of the unstrained bulk crystals in HSE06, plus any spin–orbit shift from r²SCAN in VASP, lined up by the atoms' potentials in each slab's middle, and followed to the interface along any field there.", "check_against_measurements": {"summary": "The valence offsets were compared with published measurements on 103 pairs, whatever face was measured, and the conduction offsets on 40, many of them derived from measured gaps. They were 0.91 and 0.93 eV off (root mean square). Half of the valence offsets were within 0.38 eV, but 19 missed by over 1 eV, and the worst by 3.9 eV. Sorted afterwards, those with a face that is said to be made neutral by a partly filled plane, or with a warning of a field, did no better than predicting no change, and those with a gap of over 6 eV were about 1.2 eV off. The work and the dipole are unchecked. About a fifth of the library was added after this comparison: most of its magnets, ordered alloys and semimetals, every crystal of over 24 atoms, and those with Pr, Nd or a noble gas.", "properties": {"valence offset": {"bar": "missed, with a mean error in a change of 0.92 eV, against a bar of 0.35 and 1.76 for predicting no change", "least_change_taken_as_resolved": "0.95 eV"}, "conduction offset": {"bar": "missed, with a mean error in a change of 0.70 eV, against a bar of 0.35 and 1.42 for predicting no change", "least_change_taken_as_resolved": "0.95 eV"}}}, "warnings": ["HSE06 can miss a magnet's gap by over 1 eV. It makes those of iron(III)'s and chromium(III)'s oxides too wide, and those of manganese(II)'s compounds too narrow.", "Nothing tests how far the two crystals would react in time, or whether this interface could be grown. Other faces, endings or oxygen contents can give very different values."], "substrate": {"formula": "NiF2", "space_group": "P4_2/mnm", "lattice_lengths_A": [4.618, 4.618, 3.058], "face": "(100)", "cells_in_the_ending": 1, "outer_planes_before_relaxing": "F, Ni at 0.9 Å, F at 1.8 Å, F at 2.3 Å", "on_the_relaxed_bare_face": "each element's outermost atom lies at a depth of 0.0 Å for F and 0.9 Å for Ni", "space_group_note": "The group is that without the spins. The cell was relaxed in a magnetic order of lower symmetry.", "hse06_gap_eV": 5.99, "r2scan_rvv10_gap_without_spin_orbit_coupling_eV": 3.04, "spin_orbit_coupling_included": false, "bare_ionisation_energy_eV": 9.45, "bare_electron_affinity_eV": 3.46}, "film": {"formula": "Cu2ZnSiS4", "space_group": "Pmn2_1", "lattice_lengths_A": [7.283, 6.384, 6.099], "face": "(110)", "cells_in_the_ending": 1, "outer_planes_before_relaxing": "ZnS, CuS at 0.4 Å, CuS at 1.1 Å, SiS at 1.6 Å", "on_the_relaxed_bare_face": "each element's outermost atom lies at a depth of 0.0 Å for S, 0.7 Å for Zn, 0.9 Å for Cu and 1.6 Å for Si", "note": "The lattice lengths are the unstrained crystal's, and the bare levels the strained film's.", "hse06_gap_eV": 2.7, "r2scan_rvv10_gap_without_spin_orbit_coupling_eV": 1.81, "spin_orbit_coupling_included": true, "bare_ionisation_energy_eV": 5.62, "bare_electron_affinity_eV": 2.92}, "fit": "1 cell of Cu₂ZnSiS₄(110) on 4 of NiF₂(100), with [001] along [001], in 56.5 Å² and 160 atoms; the film is strained by +0.3% and −4.6% in the plane and +2.3% along its normal", "values": {"valence_offset_eV": 3.12, "conduction_offset_eV": -0.17, "work_of_separation_J_per_m2": 0.32, "shortest_distance_across_A": 2.72, "interface_dipole_eV": -0.72, "alignment": "straddling (type I), with the lower conduction edge in Cu₂ZnSiS₄ and the higher valence edge in Cu₂ZnSiS₄"}, "standard_errors": {}, "definitions": {"valence_offset_eV": "The film's valence edge less the substrate's.", "conduction_offset_eV": "The film's conduction edge less the substrate's.", "work_of_separation_J_per_m2": "The energy to part the interface into two relaxed slabs, with the film still strained.", "shortest_distance_across_A": "The shortest distance between an atom of the substrate and one of the film.", "interface_dipole_eV": "How far joining raises the film's levels against the substrate's, from where a common vacuum level puts them."}, "search": ["the learned potential PET-MAD, with D3's dispersion, relaxed 32 placings, and has a work of separation of 0.26 J/m² for this one", "NiF₂ ends, before relaxing and in one cell of its face, in F, Ni at 0.9 Å, F at 1.8 Å, F at 2.3 Å", "Cu₂ZnSiS₄ ends, before relaxing and in one cell of its face, in ZnS, CuS at 0.4 Å, CuS at 1.1 Å, SiS at 1.6 Å", "the potential has no spin, and was given Mg in place of Ni"], "other_endings": [], "bonding": "shortest distance across 2.72 Å (Cu–F, the film's atom first); contacts within 1.17 times their covalent radii and 0.7 Å of both atoms' shortest: none", "magnetism": ["bulk NiF₂ is antiferromagnetic, with 1.7 µB on Ni, which came lowest from 7 collinear starts in VASP's r²SCAN before it was relaxed, by 14 meV for each magnetic atom; longer and non-collinear orders weren't tried, and the real crystal's may differ", "in our DFT code's spheres, which differ from VASP's, its magnetic atoms nearest the interface have 1.7 µB on Ni, against 1.7 µB on Ni at the bare face; inside the slab they have 1.7 µB on Ni", "NiF₂'s cells are counted as magnetic ones, and its slab's moments needn't cancel", "with spins started as in the bulk, the joined cell has 0.0 µB, and its parts 0.0"], "moments_of_the_structures_atoms_bohr_magnetons": [-0.09, -1.67, -0.02, 0.02, 1.69, 0.04, -0.04, -1.7, -0.04, 0.04, 1.7, 0.04, -0.04, -1.7, -0.03, 0.04, 1.7, 0.04, -0.04, -1.7, -0.02, 0.03, 1.67, 0.09, -0.09, -1.67, -0.02, 0.02, 1.69, 0.04, -0.04, -1.7, -0.04, 0.04, 1.7, 0.04, -0.04, -1.7, -0.04, 0.04, 1.7, 0.04, -0.04, -1.7, -0.02, 0.02, 1.66, 0.08, -0.09, -1.67, -0.02, 0.02, 1.69, 0.04, -0.04, -1.7, -0.04, 0.04, 1.7, 0.04, -0.04, -1.7, -0.04, 0.04, 1.7, 0.04, -0.04, -1.7, -0.04, 0.03, 1.67, 0.09, -0.09, -1.67, -0.02, 0.02, 1.69, 0.04, -0.04, -1.7, -0.04, 0.04, 1.7, 0.04, -0.04, -1.7, -0.03, 0.04, 1.7, 0.04, -0.04, -1.7, -0.02, 0.02, 1.67, 0.08, 0.0, -0.0, 0.0, 0.0, 0.0, -0.0, 0.0, -0.0, 0.0, 0.0, 0.0, 0.0, 0.0, 0.0, 0.0, 0.0, 0.0, 0.0, 0.0, 0.0, 0.0, 0.0, 0.0, 0.0, 0.0, 0.0, 0.0, 0.0, 0.0, 0.0, 0.0, 0.0, 0.0, 0.0, 0.0, 0.0, 0.0, 0.0, 0.0, 0.0, 0.0, 0.0, 0.0, 0.0, 0.0, 0.0, 0.0, 0.0, 0.0, 0.0, 0.0, 0.0, 0.0, 0.0, 0.0, 0.0, 0.0, 0.0, 0.0, 0.0, 0.0, 0.01, 0.02, 0.0], "structure": {"cell_A": [[6.116, 0.0, 0.0], [0.0, 9.237, 0.0], [0.0, 0.0, 51.84]], "symbols": "F Ni F F Ni F F Ni F F Ni F F Ni F F Ni F F Ni F F Ni F F Ni F F Ni F F Ni F F Ni F F Ni F F Ni F F Ni F F Ni F F Ni F F Ni F F Ni F F Ni F F Ni F F Ni F F Ni F F Ni F F Ni F F Ni F F Ni F F Ni F F Ni F F Ni F F Ni F F Ni F Zn S Cu S Cu S Si S S Si S Cu S Cu S Zn Zn S Cu S Cu S Si S S Si S Cu S Cu S Zn Zn S Cu S Cu S Si S S Si S Cu S Cu S Zn Zn S Cu S Cu S Si S S Si S Cu S Cu S Zn", "substrate_atoms": 96, "positions_from_the_learned_potential_A": [[6.11, 1.66, 6.55], [1.53, 2.25, 7.53], [6.11, 3.32, 8.38], [1.53, 0.94, 8.97], [6.11, 4.62, 9.85], [1.53, 3.7, 10.73], [0.0, 1.39, 11.24], [1.53, 2.31, 12.14], [0.0, 3.22, 13.05], [1.53, 0.91, 13.54], [0.0, 4.62, 14.45], [1.53, 3.71, 15.36], [0.0, 1.4, 15.84], [1.53, 2.31, 16.76], [0.0, 3.22, 17.67], [1.53, 0.91, 18.15], [0.0, 4.62, 19.06], [1.53, 3.71, 19.96], [6.11, 1.38, 20.48], [1.54, 2.33, 21.34], [0.0, 3.26, 22.2], [1.52, 1.03, 22.81], [6.11, 9.2, 23.63], [1.5, 3.87, 24.63], [6.11, 6.28, 6.55], [1.53, 6.87, 7.53], [6.11, 7.94, 8.38], [1.53, 5.56, 8.97], [6.11, 0.0, 9.85], [1.53, 8.31, 10.73], [0.0, 6.01, 11.24], [1.53, 6.93, 12.14], [0.0, 7.84, 13.05], [1.53, 5.53, 13.54], [0.0, 9.24, 14.45], [1.53, 8.33, 15.36], [0.0, 6.02, 15.84], [1.53, 6.93, 16.76], [0.0, 7.84, 17.67], [1.53, 5.53, 18.15], [0.0, 0.0, 19.06], [1.53, 8.32, 19.97], [0.0, 5.98, 20.49], [1.53, 6.91, 21.35], [0.0, 7.87, 22.23], [1.53, 5.64, 22.87], [0.0, 4.53, 23.64], [1.55, 8.62, 24.61], [3.06, 1.66, 6.55], [4.59, 2.25, 7.53], [3.06, 3.32, 8.38], [4.59, 0.94, 8.97], [3.06, 4.62, 9.85], [4.59, 3.7, 10.73], [3.06, 1.39, 11.24], [4.59, 2.31, 12.14], [3.06, 3.22, 13.05], [4.59, 0.91, 13.54], [3.06, 4.62, 14.45], [4.59, 3.71, 15.36], [3.06, 1.4, 15.84], [4.59, 2.31, 16.76], [3.06, 3.22, 17.67], [4.59, 0.91, 18.15], [3.06, 4.62, 19.06], [4.58, 3.71, 19.96], [3.06, 1.38, 20.49], [4.58, 2.33, 21.34], [3.06, 3.28, 22.26], [4.59, 1.04, 22.84], [3.06, 9.21, 23.59], [4.62, 3.89, 24.64], [3.06, 6.28, 6.55], [4.59, 6.87, 7.53], [3.06, 7.94, 8.38], [4.59, 5.56, 8.97], [3.06, 0.0, 9.85], [4.59, 8.31, 10.73], [3.06, 6.01, 11.24], [4.59, 6.93, 12.14], [3.06, 7.84, 13.05], [4.59, 5.53, 13.54], [3.06, 9.24, 14.45], [4.59, 8.33, 15.36], [3.06, 6.02, 15.84], [4.59, 6.93, 16.76], [3.06, 7.84, 17.67], [4.59, 5.53, 18.15], [3.06, 0.0, 19.06], [4.59, 8.31, 19.97], [3.06, 5.98, 20.49], [4.59, 6.91, 21.36], [3.06, 7.88, 22.21], [4.59, 5.64, 22.88], [3.06, 4.58, 23.76], [4.56, 8.52, 24.56], [2.07, 4.71, 44.64], [6.06, 5.08, 45.29], [5.17, 3.28, 44.31], [3.07, 2.68, 44.7], [1.94, 8.18, 43.47], [6.01, 8.33, 44.2], [5.41, 6.39, 43.72], [3.25, 6.41, 43.75], [0.24, 2.23, 42.77], [2.38, 2.27, 42.72], [3.15, 0.34, 42.27], [5.42, 0.19, 42.33], [6.11, 5.79, 41.74], [2.27, 5.73, 41.77], [3.06, 3.64, 41.23], [5.39, 3.64, 41.21], [2.32, 8.99, 40.21], [0.02, 9.02, 40.22], [5.33, 6.94, 39.91], [3.08, 6.85, 39.84], [2.26, 3.0, 39.19], [0.01, 3.02, 39.07], [5.4, 1.05, 38.69], [3.27, 1.06, 38.62], [0.21, 6.3, 37.97], [2.34, 6.3, 37.9], [3.07, 4.34, 37.52], [5.32, 4.35, 37.4], [0.03, 0.51, 36.75], [2.27, 0.41, 36.68], [3.06, 7.56, 36.34], [5.38, 7.59, 36.31], [2.33, 3.78, 35.37], [0.0, 3.81, 35.34], [5.33, 1.72, 35.0], [3.08, 1.62, 34.92], [2.26, 7.02, 34.28], [0.01, 7.03, 34.16], [5.4, 5.07, 33.78], [3.27, 5.07, 33.7], [0.21, 1.08, 33.06], [2.34, 1.08, 32.99], [3.07, 8.35, 32.61], [5.32, 8.36, 32.49], [0.02, 4.61, 31.81], [2.27, 4.48, 31.72], [3.07, 2.37, 31.47], [5.38, 2.45, 31.5], [2.34, 7.75, 30.45], [0.0, 7.74, 30.46], [5.33, 5.68, 29.81], [3.06, 5.61, 29.88], [2.35, 1.95, 29.37], [0.08, 1.86, 29.44], [5.44, 9.16, 29.01], [3.31, 9.15, 28.88], [0.19, 5.01, 27.83], [2.35, 4.97, 27.91], [2.95, 3.03, 27.49], [5.01, 3.24, 28.18], [0.08, 8.77, 27.07], [2.18, 8.1, 27.29], [3.04, 6.28, 26.34], [5.14, 6.79, 26.98]], "relaxed_positions_A": [[6.11, 1.66, 6.55], [1.53, 2.25, 7.53], [6.11, 3.32, 8.38], [1.53, 0.94, 8.97], [6.11, 4.62, 9.85], [1.53, 3.7, 10.73], [0.0, 1.39, 11.24], [1.53, 2.31, 12.14], [0.0, 3.22, 13.05], [1.53, 0.91, 13.54], [0.0, 4.62, 14.45], [1.53, 3.71, 15.36], [0.0, 1.4, 15.84], [1.53, 2.31, 16.76], [0.0, 3.22, 17.67], [1.53, 0.91, 18.15], [0.0, 4.62, 19.06], [1.53, 3.71, 19.96], [6.11, 1.4, 20.5], [1.54, 2.36, 21.4], [-0.01, 3.29, 22.24], [1.52, 1.02, 22.86], [6.12, 9.23, 23.68], [1.49, 3.8, 24.64], [6.11, 6.28, 6.55], [1.53, 6.87, 7.53], [6.11, 7.94, 8.38], [1.53, 5.56, 8.97], [6.11, 0.0, 9.85], [1.53, 8.31, 10.73], [0.0, 6.01, 11.24], [1.53, 6.93, 12.14], [0.0, 7.84, 13.05], [1.53, 5.53, 13.54], [0.0, 9.24, 14.45], [1.53, 8.33, 15.36], [0.0, 6.02, 15.84], [1.53, 6.93, 16.76], [0.0, 7.84, 17.67], [1.53, 5.53, 18.15], [0.0, 0.0, 19.06], [1.53, 8.31, 19.96], [-0.0, 5.98, 20.51], [1.53, 6.92, 21.4], [0.0, 7.9, 22.24], [1.53, 5.65, 22.92], [0.0, 4.58, 23.71], [1.55, 8.49, 24.57], [3.06, 1.66, 6.55], [4.59, 2.25, 7.53], [3.06, 3.32, 8.38], [4.59, 0.94, 8.97], [3.06, 4.62, 9.85], [4.59, 3.7, 10.73], [3.06, 1.39, 11.24], [4.59, 2.31, 12.14], [3.06, 3.22, 13.05], [4.59, 0.91, 13.54], [3.06, 4.62, 14.45], [4.59, 3.71, 15.36], [3.06, 1.4, 15.84], [4.59, 2.31, 16.76], [3.06, 3.22, 17.67], [4.59, 0.91, 18.15], [3.06, 4.62, 19.06], [4.58, 3.7, 19.95], [3.05, 1.39, 20.5], [4.57, 2.35, 21.39], [3.06, 3.32, 22.29], [4.6, 1.03, 22.86], [3.07, 9.24, 23.64], [4.63, 3.82, 24.65], [3.06, 6.28, 6.55], [4.59, 6.87, 7.53], [3.06, 7.94, 8.38], [4.59, 5.56, 8.97], [3.06, 0.0, 9.85], [4.59, 8.31, 10.73], [3.06, 6.01, 11.24], [4.59, 6.93, 12.14], [3.06, 7.84, 13.05], [4.59, 5.53, 13.54], [3.06, 9.24, 14.45], [4.59, 8.33, 15.36], [3.06, 6.02, 15.84], [4.59, 6.93, 16.76], [3.06, 7.84, 17.67], [4.59, 5.53, 18.15], [3.06, 0.0, 19.06], [4.59, 8.3, 19.96], [3.06, 5.99, 20.51], [4.59, 6.93, 21.4], [3.06, 7.9, 22.22], [4.59, 5.65, 22.92], [3.06, 4.65, 23.86], [4.57, 8.42, 24.55], [2.07, 4.71, 44.62], [6.07, 5.08, 45.26], [5.18, 3.29, 44.29], [3.08, 2.69, 44.67], [1.95, 8.18, 43.44], [6.02, 8.33, 44.17], [5.42, 6.39, 43.69], [3.25, 6.41, 43.72], [0.25, 2.23, 42.74], [2.39, 2.27, 42.7], [3.16, 0.35, 42.25], [5.43, 0.19, 42.3], [6.12, 5.79, 41.71], [2.28, 5.74, 41.75], [3.06, 3.64, 41.21], [5.4, 3.64, 41.19], [2.32, 8.99, 40.18], [0.02, 9.02, 40.2], [5.34, 6.95, 39.88], [3.09, 6.85, 39.81], [2.27, 3.0, 39.17], [0.02, 3.02, 39.05], [5.41, 1.06, 38.66], [3.28, 1.06, 38.59], [0.22, 6.3, 37.94], [2.35, 6.3, 37.88], [3.08, 4.34, 37.49], [5.33, 4.35, 37.37], [0.04, 0.51, 36.73], [2.28, 0.41, 36.65], [3.07, 7.56, 36.31], [5.39, 7.59, 36.28], [2.34, 3.79, 35.34], [0.01, 3.81, 35.31], [5.34, 1.72, 34.97], [3.09, 1.63, 34.9], [2.27, 7.02, 34.25], [0.02, 7.03, 34.14], [5.41, 5.07, 33.75], [3.28, 5.07, 33.68], [0.22, 1.08, 33.03], [2.35, 1.08, 32.96], [3.08, 8.35, 32.58], [5.33, 8.36, 32.46], [0.02, 4.6, 31.78], [2.27, 4.49, 31.7], [3.07, 2.37, 31.44], [5.37, 2.44, 31.49], [2.33, 7.76, 30.44], [-0.0, 7.74, 30.42], [5.32, 5.67, 29.8], [3.06, 5.61, 29.84], [2.33, 1.89, 29.35], [0.06, 1.85, 29.41], [5.44, 9.15, 28.98], [3.3, 9.11, 28.83], [0.19, 5.03, 27.81], [2.36, 4.95, 27.87], [2.96, 3.0, 27.49], [5.04, 3.26, 28.14], [0.08, 8.76, 27.03], [2.2, 8.09, 27.19], [3.04, 6.24, 26.25], [5.15, 6.77, 26.9]], "largest_force_eV_per_A": 0.077}, "run_times": ["structure search with the learned potential PET-MAD and D3 (160 atoms): 541 s on 16 vCPUs (AMD EPYC).", "r²SCAN+rVV10 potentials and edges of a bulk crystal in our DFT code, 2 runs (6 to 16 atoms): 6 to 27 s each on 16 vCPUs (AMD EPYC).", "HSE06 band edges of a bulk crystal in our DFT code, 2 runs (6 to 16 atoms): 15 to 16 s each on 16 vCPUs (AMD EPYC, Intel Xeon).", "r²SCAN+rVV10 relaxation of a slab in our DFT code, 3 runs (64 to 160 atoms): 106 to 2,090 s each on 16 vCPUs (AMD EPYC, Intel Xeon).", "r²SCAN+rVV10 single point of a slab in our DFT code, 3 runs (64 to 160 atoms): 32 to 433 s each on 16 vCPUs (AMD EPYC)."]}